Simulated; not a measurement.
{"formula": "La5AlS4", "space_group": "I4/m", "property": "plasma frequency and Fermi velocity", "method": {"name": "r²SCAN+rVV10", "program": "The DFT code and BoltzTraP2 26.3.1", "known_error": "In our tests on 28 metals, its plasma frequencies missed the measured ones by 13% in the median and were mostly too high, most of all in the magnets Fe and FeSn, at 1.7 and 2.6 times the measured."}, "notes": ["BoltzTraP2 interpolated the bands from 352 irreducible k-points. The sums over the Fermi surface are at 300 K, without spin–orbit coupling. The plasma frequency is Drude's, unscreened. All electrons are taken to have one mean free path λ, which isn't calculated. Correlations that make electrons heavier are left out."], "values": {"plasma_frequency_eV": 3.02, "rms_fermi_velocity_1e5_m_per_s": 4.91, "resistivity_times_mean_free_path_1e-16_ohm_m2": 27.7, "lowest_plasma_frequency_eV": 2.73, "highest_plasma_frequency_eV": 3.52, "resistivity_times_mean_free_path_along_best_axis_1e-16_ohm_m2": 21.0, "resistivity_times_mean_free_path_along_worst_axis_1e-16_ohm_m2": 33.0}, "structure": {"cell": {"a": 9.474, "c": 5.954}, "sites": [["La", "2a", 0, 0, 0], ["La", "8h", 0.1925, 0.3964, 0], ["Al", "2b", 0, 0, 0.5], ["S", "8h", 0.103, 0.6983, 0]], "relaxed_in": "r²SCAN+rVV10", "starting_structure": "a guess, made by putting other elements into a known structure and scaling its cell"}, "ground_state": {"method": "r²SCAN+rVV10", "program": "dft", "energy_above_hull_meV_per_atom": 71, "magnetic_order": "none"}, "notes_on_the_results": {"notes": ["The plasma frequency is 2.73 eV in the ab plane and 3.52 along c, with a root mean square of 3.02. On their own k-mesh, these sums have 0.39 states per eV and atom at the Fermi level.", "The resistivity times λ is 33.0 × 10⁻¹⁶ Ω m² in the ab plane and 21.0 along c, with a harmonic mean of 27.7."]}, "run_times": {"this_property": ["r²SCAN+rVV10 single point with band energies, 5 runs (10 atoms, 180 k-points): from 10 s (bands at 50 k-points) to 24 s (bands at 320 k-points) on 16 vCPUs (AMD EPYC), summing to 81 s.", "BoltzTraP2, band interpolation and Boltzmann transport, 3 runs (10 atoms, 6 bands): from 3 s (112 irreducible k-points) to 4 s (50 irreducible k-points) on 4 vCPUs (AMD EPYC), summing to 10 s.", "Together these used 22 vCPU-minutes."]}}